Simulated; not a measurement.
{"material": "P4₂/mnm MgF₂(100) on Fm-3m Xe(100)", "family": "junctions of semiconductors and insulators", "design": {"substrate": "Xe", "film": "MgF2", "fit": 1}, "method": "One abrupt interface between two stoichiometric slabs in vacuum, at 0 K, with the film strained to the substrate. Indices are on the axes of each space group's standard setting. Each crystal was relaxed beforehand in r²SCAN+rVV10 in VASP. The learned potential PET-MAD ranked its faces and endings, and with D3 chose the arrangement, and but for magnetic metals and some other magnets set the film's thinning and inner displacements and each slab's far face, which DFT holds as they are. r²SCAN+rVV10 in our DFT code (PAW, 480 eV, dipole correction) relaxed up to 6 Å on each side of the interface, and the same atoms of each slab alone, for up to three pairs of endings. The values are those of the pair with the highest work of separation less the cost of its two cuts, which is the potential's less what the bare slabs gain in DFT. Band edges are those of the unstrained bulk crystals in HSE06, plus any spin–orbit shift from r²SCAN in VASP, lined up by the atoms' potentials in each slab's middle, and followed to the interface along any field there.", "check_against_measurements": {"summary": "The valence offsets were compared with published measurements on 103 pairs, whatever face was measured, and the conduction offsets on 40, many of them derived from measured gaps. They were 0.91 and 0.93 eV off (root mean square). Half of the valence offsets were within 0.38 eV, but 19 missed by over 1 eV, and the worst by 3.9 eV. Sorted afterwards, those with a face that is said to be made neutral by a partly filled plane, or with a warning of a field, did no better than predicting no change, and those with a gap of over 6 eV were about 1.2 eV off. The work and the dipole are unchecked. About a fifth of the library was added after this comparison: most of its magnets, ordered alloys and semimetals, every crystal of over 24 atoms, and those with Pr, Nd or a noble gas.", "properties": {"valence offset": {"bar": "missed, with a mean error in a change of 0.92 eV, against a bar of 0.35 and 1.76 for predicting no change", "least_change_taken_as_resolved": "0.95 eV"}, "conduction offset": {"bar": "missed, with a mean error in a change of 0.70 eV, against a bar of 0.35 and 1.42 for predicting no change", "least_change_taken_as_resolved": "0.95 eV"}}}, "known_limit": "Our DFT code often warns that a k-mesh, which is shifted off Γ, lacks the crystal's symmetry. For 107 bulk crystals with that warning, the HSE06 gaps were within 0.1 eV of VASP's. Its effect on the slabs is untested.", "warnings": ["Nothing tests how far the two crystals would react in time, or whether this interface could be grown. Other faces, endings or oxygen contents can give very different values."], "substrate": {"formula": "Xe", "space_group": "Fm-3m", "lattice_lengths_A": [6.121, 6.121, 6.121], "face": "(100)", "cells_in_the_ending": 1, "outer_planes_before_relaxing": "Xe, Xe at 3.1 Å", "hse06_gap_eV": 6.97, "r2scan_rvv10_gap_without_spin_orbit_coupling_eV": 6.83, "spin_orbit_coupling_included": true, "bare_ionisation_energy_eV": 7.96, "bare_electron_affinity_eV": 0.99}, "film": {"formula": "MgF2", "space_group": "P4_2/mnm", "lattice_lengths_A": [4.586, 4.586, 3.027], "face": "(100)", "cells_in_the_ending": 1, "outer_planes_before_relaxing": "F, Mg at 0.9 Å, F at 1.8 Å, F at 2.3 Å", "on_the_relaxed_bare_face": "each element's outermost atom lies at a depth of 0.0 Å for F and 1.0 Å for Mg", "note": "The lattice lengths are the unstrained crystal's, and the bare levels the strained film's.", "hse06_gap_eV": 9.63, "r2scan_rvv10_gap_without_spin_orbit_coupling_eV": 8.14, "spin_orbit_coupling_included": false, "bare_ionisation_energy_eV": 11.55, "bare_electron_affinity_eV": 1.92}, "fit": "4 cells of MgF₂(100) on 3 of Xe(100), with [001] along [001], in 56.2 Å² and 114 atoms; the film is strained by +1.1% and +0.1% in the plane and −0.5% along its normal", "values": {"valence_offset_eV": -3.5, "conduction_offset_eV": -0.84, "work_of_separation_J_per_m2": 0.11, "shortest_distance_across_A": 3.55, "interface_dipole_eV": 0.09, "alignment": "staggered (type II), with the lower conduction edge in MgF₂ and the higher valence edge in Xe"}, "standard_errors": {}, "definitions": {"valence_offset_eV": "The film's valence edge less the substrate's.", "conduction_offset_eV": "The film's conduction edge less the substrate's.", "work_of_separation_J_per_m2": "The energy to part the interface into two relaxed slabs, with the film still strained.", "shortest_distance_across_A": "The shortest distance between an atom of the substrate and one of the film.", "interface_dipole_eV": "How far joining raises the film's levels against the substrate's, from where a common vacuum level puts them."}, "search": ["the learned potential PET-MAD, with D3's dispersion, relaxed 32 placings, and has a work of separation of 0.10 J/m² for this one", "MgF₂ ends, before relaxing and in one cell of its face, in F, Mg at 0.9 Å, F at 1.8 Å, F at 2.3 Å"], "other_endings": [], "bonding": "shortest distance across 3.55 Å (F–Xe, the film's atom first); contacts within 1.17 times their covalent radii and 0.7 Å of both atoms' shortest: none", "structure": {"cell_A": [[4.328, 4.328, 0.0], [-8.656, 4.328, 0.0], [0.0, 0.0, 50.4]], "symbols": "Xe Xe Xe Xe Xe Xe Xe Xe Xe Xe Xe Xe Xe Xe Xe Xe Xe Xe F Mg F F Mg F F Mg F F Mg F F Mg F F Mg F F Mg F F Mg F F Mg F F Mg F F Mg F F Mg F F Mg F F Mg F F Mg F F Mg F F Mg F F Mg F F Mg F F Mg F F Mg F F Mg F F Mg F F Mg F F Mg F F Mg F F Mg F F Mg F F Mg F F Mg F F Mg F F Mg F", "substrate_atoms": 18, "positions_from_the_learned_potential_A": [[-2.19, 6.5, 6.77], [-4.34, 4.32, 9.93], [-2.16, 6.49, 13.05], [-4.33, 4.33, 16.11], [-2.14, 6.5, 19.3], [-4.3, 4.37, 22.59], [2.14, 2.17, 6.77], [4.32, 4.32, 9.93], [-6.49, 6.49, 13.05], [0.0, 0.0, 16.11], [-6.46, 6.49, 19.24], [0.04, 0.04, 22.36], [-2.19, 2.17, 6.77], [-0.01, 4.32, 9.93], [-2.16, 2.16, 13.05], [-0.0, 4.33, 16.11], [-2.16, 2.19, 19.27], [0.07, 4.33, 22.42], [-4.88, 4.84, 43.63], [-5.54, 3.33, 42.66], [-3.7, 3.65, 41.82], [-6.45, 4.24, 41.21], [-6.04, 5.99, 40.34], [-4.53, 2.32, 39.46], [-5.07, 5.02, 38.93], [-5.5, 3.29, 38.04], [-3.77, 3.72, 37.15], [-6.47, 4.26, 36.64], [-6.04, 5.99, 35.76], [-4.52, 2.31, 34.86], [-5.06, 5.02, 34.36], [-5.5, 3.29, 33.47], [-3.77, 3.72, 32.59], [-6.47, 4.26, 32.08], [-6.04, 5.99, 31.19], [-4.52, 2.31, 30.29], [-5.07, 5.03, 29.76], [-5.5, 3.29, 28.89], [-3.76, 3.71, 28.0], [-6.4, 4.2, 27.41], [-6.08, 6.04, 26.56], [0.02, 6.43, 25.56], [-1.64, 1.59, 43.63], [2.04, 4.41, 42.66], [-0.45, 0.41, 41.82], [1.12, 5.32, 41.21], [-2.79, 2.74, 40.34], [3.04, 3.4, 39.46], [-1.82, 1.77, 38.93], [2.08, 4.37, 38.04], [-0.52, 0.47, 37.15], [1.1, 5.34, 36.64], [-2.79, 2.74, 35.76], [3.06, 3.39, 34.86], [-1.82, 1.77, 34.36], [2.08, 4.37, 33.47], [-0.52, 0.47, 32.59], [1.1, 5.34, 32.08], [-2.79, 2.74, 31.19], [3.06, 3.39, 30.29], [-1.82, 1.78, 29.77], [2.08, 4.37, 28.9], [-0.51, 0.46, 28.01], [1.17, 5.28, 27.42], [-2.83, 2.78, 26.57], [-5.4, 7.53, 25.57], [-2.72, 7.0, 43.63], [-3.37, 5.49, 42.66], [-1.53, 5.82, 41.82], [-4.29, 6.4, 41.21], [-3.87, 8.15, 40.34], [-2.37, 4.48, 39.46], [-2.9, 7.18, 38.93], [-3.33, 5.45, 38.04], [-1.6, 5.88, 37.15], [-4.31, 6.42, 36.64], [-3.87, 8.15, 35.76], [-2.35, 4.47, 34.86], [-2.9, 7.18, 34.36], [-3.33, 5.45, 33.47], [-1.6, 5.88, 32.59], [-4.31, 6.42, 32.08], [-3.87, 8.15, 31.19], [-2.36, 4.47, 30.29], [-2.91, 7.19, 29.76], [-3.33, 5.45, 28.89], [-1.59, 5.87, 28.0], [-4.25, 6.36, 27.41], [-3.91, 8.2, 26.58], [-2.14, 4.26, 25.57], [0.53, 3.76, 43.63], [-0.13, 2.25, 42.66], [1.71, 2.57, 41.82], [-1.04, 3.16, 41.21], [-0.63, 4.91, 40.34], [0.88, 1.24, 39.46], [0.34, 3.94, 38.93], [-0.09, 2.2, 38.04], [1.64, 2.64, 37.15], [-1.06, 3.18, 36.64], [-0.63, 4.91, 35.76], [0.89, 1.23, 34.86], [0.35, 3.93, 34.36], [-0.09, 2.2, 33.47], [1.64, 2.64, 32.59], [-1.06, 3.18, 32.08], [-0.63, 4.91, 31.19], [0.89, 1.23, 30.29], [0.34, 3.94, 29.77], [-0.09, 2.2, 28.9], [1.66, 2.62, 28.01], [-1.0, 3.11, 27.41], [-0.66, 4.95, 26.57], [-7.57, 5.36, 25.57]], "relaxed_positions_A": [[-2.19, 6.5, 6.77], [-4.34, 4.32, 9.93], [-2.16, 6.49, 13.05], [-4.33, 4.33, 16.11], [-2.13, 6.49, 19.32], [-4.35, 4.39, 22.66], [2.14, 2.17, 6.77], [4.32, 4.32, 9.93], [-6.49, 6.49, 13.05], [0.0, 0.0, 16.11], [-6.47, 6.5, 19.26], [0.02, 0.02, 22.35], [-2.19, 2.17, 6.77], [-0.01, 4.32, 9.93], [-2.16, 2.16, 13.05], [0.0, 4.33, 16.11], [-2.17, 2.19, 19.31], [0.06, 4.32, 22.61], [-4.88, 4.84, 43.59], [-5.53, 3.33, 42.63], [-3.69, 3.65, 41.78], [-6.44, 4.24, 41.17], [-6.03, 5.99, 40.3], [-4.52, 2.32, 39.42], [-5.06, 5.02, 38.89], [-5.49, 3.28, 38.0], [-3.76, 3.72, 37.11], [-6.47, 4.26, 36.6], [-6.03, 5.99, 35.72], [-4.51, 2.31, 34.83], [-5.06, 5.01, 34.32], [-5.49, 3.28, 33.43], [-3.76, 3.72, 32.55], [-6.47, 4.26, 32.04], [-6.03, 5.99, 31.15], [-4.52, 2.31, 30.27], [-5.07, 5.02, 29.73], [-5.49, 3.28, 28.85], [-3.73, 3.69, 27.99], [-6.4, 4.19, 27.36], [-6.07, 6.03, 26.53], [-0.03, 6.48, 25.58], [-1.63, 1.59, 43.59], [2.04, 4.41, 42.63], [-0.45, 0.4, 41.78], [1.13, 5.32, 41.17], [-2.78, 2.74, 40.3], [3.05, 3.4, 39.42], [-1.81, 1.77, 38.89], [2.08, 4.37, 38.0], [-0.52, 0.47, 37.11], [1.11, 5.34, 36.6], [-2.79, 2.74, 35.72], [3.06, 3.39, 34.83], [-1.81, 1.77, 34.32], [2.08, 4.37, 33.43], [-0.52, 0.47, 32.55], [1.11, 5.34, 32.04], [-2.79, 2.74, 31.15], [3.05, 3.4, 30.27], [-1.82, 1.78, 29.73], [2.09, 4.36, 28.85], [-0.49, 0.44, 27.99], [1.18, 5.27, 27.36], [-2.83, 2.78, 26.53], [-5.44, 7.56, 25.58], [-2.71, 7.0, 43.59], [-3.37, 5.49, 42.63], [-1.53, 5.81, 41.78], [-4.28, 6.4, 41.17], [-3.87, 8.15, 40.3], [-2.36, 4.48, 39.42], [-2.9, 7.18, 38.89], [-3.33, 5.45, 38.0], [-1.6, 5.88, 37.11], [-4.3, 6.42, 36.6], [-3.87, 8.15, 35.72], [-2.35, 4.47, 34.83], [-2.89, 7.18, 34.32], [-3.33, 5.45, 33.43], [-1.6, 5.88, 32.55], [-4.3, 6.42, 32.04], [-3.87, 8.15, 31.15], [-2.36, 4.48, 30.27], [-2.9, 7.19, 29.73], [-3.32, 5.44, 28.85], [-1.57, 5.85, 27.99], [-4.23, 6.35, 27.36], [-3.91, 8.2, 26.53], [-2.19, 4.31, 25.58], [0.53, 3.75, 43.59], [-0.12, 2.25, 42.63], [1.72, 2.57, 41.78], [-1.03, 3.16, 41.17], [-0.62, 4.91, 40.3], [0.89, 1.24, 39.42], [0.35, 3.94, 38.89], [-0.08, 2.2, 38.0], [1.65, 2.64, 37.11], [-1.06, 3.17, 36.6], [-0.62, 4.91, 35.72], [0.9, 1.23, 34.83], [0.36, 3.93, 34.32], [-0.08, 2.2, 33.43], [1.65, 2.64, 32.55], [-1.06, 3.17, 32.04], [-0.62, 4.91, 31.15], [0.89, 1.23, 30.27], [0.34, 3.94, 29.73], [-0.08, 2.2, 28.85], [1.68, 2.61, 27.99], [-0.98, 3.1, 27.36], [-0.66, 4.95, 26.52], [-7.6, 5.4, 25.58]], "largest_force_eV_per_A": 0.028}, "run_times": ["structure search with the learned potential PET-MAD and D3 (114 atoms): 203 s on 16 vCPUs (AMD EPYC).", "r²SCAN+rVV10 potentials and edges of a bulk crystal in our DFT code, 2 runs (1 to 6 atoms): 3 to 4 s each on 16 vCPUs (AMD EPYC).", "HSE06 band edges of a bulk crystal in our DFT code, 2 runs (1 to 6 atoms): 5 to 6 s each on 16 vCPUs (AMD EPYC, Intel Xeon).", "r²SCAN+rVV10 relaxation of a slab in our DFT code, 3 runs (18 to 114 atoms): 43 to 191 s each on 16 vCPUs (Intel Xeon).", "r²SCAN+rVV10 single point of a slab in our DFT code, 3 runs (18 to 114 atoms): 11 to 53 s each on 16 vCPUs (AMD EPYC, Intel Xeon)."]}